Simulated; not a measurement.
{"film": "amorphous In–Zn oxide (In:Zn = 5:1)", "defect": "one H in an oxygen vacancy", "series": "Single H atoms in oxygen vacancies in amorphous In–Zn oxide (In:Zn = 5:1), from site to site", "method": "Plane-wave PAW DFT in our DFT code, at the one k-point (¼, ¼, ¼) and at the film's own fixed lattice. r²SCAN found the structures, with the middle of a smooth cutoff at 330 eV in the searches and then at 540 eV. HSE06, DD-PBE0 and HISS are single points at those structures, at 510 eV. DD-PBE0 has 1/ε∞ = 0.244 of exact exchange, by the film's calculated ε∞, and HISS is a double range-separated hybrid. An even number of electrons was relaxed without spin, and then tested for a lower magnetic state in r²SCAN, but in the hybrids only at saddles with a narrow gap. \"HSE06, relaxed\" is no single point, but has each structure converged again in HSE06. At each charge DFT relaxed starting structures about the site, and for a full shell that stayed there a learned potential proposed more. The lowest form at the site was taken, which needn't be the lowest in the cell. Where hops were searched, it then settled, step by step, into any lower minimum that it reaches with its electrons kept, either over less than 0.2 eV or, if that minimum is no hop away, by a way no higher than its lowest hop. Values are for the settled form unless they say otherwise. Only forms with the H on metal were searched, and a hydroxyl beside trapped electrons may lie lower. Further electrons count as the defect's if a metal within 4.2 Å of the H has a good share of them, so their trap may be a new bond beside it. Some starts at −1 moved metals or an O by 1 to 3 Å to make room for one, and how fast such a form arises is unknown. The learned potential followed up only the first round of those starts, and only where that gave a new or lower form. A hop moves an O or H by over 1.5 Å to another site, or changes what an H is bonded to. It keeps any trapped electrons at every minimum and saddle on its way, and in r²SCAN has a barrier back of at least 0.15 eV. Its barrier is r²SCAN's highest saddle over the start, with no zero-point energy or correction for images. Where it has several, those within 0.1 eV of that one were tested too, and some lower ones, as where its prefactor is large. Its rate adds the waiting time over any of them that lengthens the wait by a quarter or more in some method. An untested one may still be the slowest. A rate is along that one way, and counts no time in any minimum but the start. A hop's end may fall further. A single hop may be undone, so these aren't the activation energies of diffusion. Climbing-image nudged elastic bands (NEBs) ran towards the likeliest neighbouring minima. A saddle was sought at each hump, and any that converged was relaxed down both sides, until saddles, or NEBs with no hump, joined the two ends, or a few rounds had run. The lowest hops found are given, with each sort of end in turn. Rates are from harmonic transition-state theory with quantum modes and no thermal expansion, times Skodje and Truhlar's tunnelling factor for a parabolic barrier. A prefactor is one saddle's rate divided by exp(−barrier/kT), so it includes the zero-point energy, which the barrier leaves out. Every method's rate has r²SCAN's prefactor, in which any other mode within 15 cm⁻¹ of zero counts as 15. The modes are the whole cell's, at the lower cutoff. Structures and charges are r²SCAN's. In, Ga and Zn count as bonded to O within 2.65, 2.35 and 2.5 Å, and to H within 2.45, 2.2 and 2.25. A bond to O is broken or made if it passes that by 0.15 Å on both sides. Coordinates are in Å from the O, the vacant site, the H or the middle of two H.", "film's_making": "The film is modelled by 7 cubic, periodic and stoichiometric cells of 174 atoms, with no surface and no hydrogen of their own. A learned potential cooled each from a melt, at 30 K/ps from 1,900 to 700 K, at no pressure. Most compositions were cooled more slowly, but those like this one then tend to crystallise. 1 more of this film's cells was dropped for beginning to crystallise. r²SCAN relaxed the cells to zero pressure, though a cube keeps a shear stress of about 1 GPa, and aged them: it put a vacancy (neutral, and +2) or a proton at each O, or a hydride beside each metal atom, relaxed, undid that and relaxed again, and kept any form that was over 0.04 eV lower with no O–O or metal–metal bond. A wider search can still find lower ones. A sputtered or ALD film isn't made so, and its structure may differ.", "known_errors": "At 34 sites r²SCAN's search was repeated with twice the effort and another seed. Of their 50 lowest barriers, 37 stayed within 0.05 eV. The rest moved by a median of 24%, and three several-fold, mostly as the defect began in another form. At the full cutoff and with opposite finite differences, 12 hops' r²SCAN prefactors moved by 0.08 of a decade (root mean square; 20%), but the harmonic approximation itself wasn't tested. Converged again in cells eight times as large, in r²SCAN at the lower cutoff, 61 barriers moved by 0.10 eV (root mean square; 12% of their mean), and most where the defect rearranges the film widely. Nine more had saddles whose filled level lay over r²SCAN's conduction edge or within 0.3 eV of it, and at least four of those ionised. Even with their electrons kept at the defect, the nine fell by 25% on average (17% in HSE06 at those structures), and two by over 75%. At the same structures, 31 r²SCAN barriers differed in VASP by 0.05 eV (root mean square; 6%). Against the RPA at the same structures, 36 barriers of defects with H were on average 12% lower in r²SCAN, and 7 to 8% in HSE06 and DD-PBE0, while HISS's scattered by 12%. For 24 of bare vacancies, the root mean square difference was 5% in HSE06 and DD-PBE0, 10% in r²SCAN and 14% in HISS.", "lab_check": "We found no measured barrier or rate that is known to be this defect's, so these values are unchecked. Models of films' anneals and transistors' drift that were built on like calculations have missed their tests against measurements.", "cell": {"atoms": "In60 Zn12 O102", "side_Å": 13.25, "film's_density_g/cm³": 6.63}, "site": "cell 4, site 96 (In4), an O that was chosen at random, apart from its cell's others", "charges": [{"charge": "+1", "start": {"vacant_O_site_in_the_perfect_film": {"its_metals_(and_how_many_O_each_has)": "In at 2.05 Å (4 O), In at 2.19 Å (6 O), In at 2.22 Å (6 O), In at 2.32 Å (6 O)", "Bader_charge_e": -1.27, "electron's_potential_energy_over_the_mean_at_O_eV": -0.32}, "hydrogen_is": "H on metal", "hydrogen": [{"nearest_O_Å": 2.627, "its_metals": "In at 1.78 Å (3 O), In at 2.29 Å (5 O)", "Bader_charge_e": -0.44}]}, "search": "36 relaxations at neighbouring places, 29 NEBs and 34 saddles", "ionising": "It can give electrons to the conduction band, as it becomes a hydroxyl. In r²SCAN the lowest such way found has its top 1.24 eV over the start. That is only an upper bound, and has no rate, since the band lies well over its true edge at this k-point.", "hops": [{"hop": "from H on metal to a hydroxyl", "saddles_on_the_way": 1, "H_moves_Å": [2.68], "film's_change": {"furthest_move": "O by 0.48 Å"}, "saddle": {"its_unstable_mode_moves_most": "H", "hydrogen": [{"nearest_O_Å": 1.565, "its_metals": "In at 1.81 Å (3 O), In at 2.37 Å (5 O)", "Bader_charge_e": -0.08}], "atoms_within_3.5_Å_of_the_moving_H_xyz": "H 0.00 0.00 0.00; O 1.56 0.14 0.09; In -1.41 -0.83 0.78; In 1.14 1.15 -1.74; O -0.20 2.25 1.49; O -0.37 -2.59 1.19; In 1.71 1.32 1.96; O -1.34 -0.13 2.81; O -0.88 -2.23 -2.00; O -0.57 2.76 -1.43; In -1.82 2.64 0.24; O 2.12 -0.77 -2.54; In 3.05 -1.42 -0.70", "imaginary_wavenumber_cm⁻¹": 962}, "end": {"hydrogen_is": "a hydroxyl", "hydrogen": [{"nearest_O_Å": 0.98, "next_O_Å": 1.97, "between_those_O_Å": 2.93, "nearest_O's_metals": "In at 2.19 Å (5 O), In at 2.34 Å (6 O), In at 2.46 Å (6 O)", "Bader_charge_e": 0.56}], "trapped_electrons": {"of_the_highest_filled_level": "In with 3 O has 26% (and gains 0.80 e), In with 5 O has 6% (and gains 0.18 e)", "closest_of_those_metals": "In–In at 3.16 Å, against 3.49 in the perfect film"}}, "end_over_the_start_eV": {"r²SCAN": -0.27, "HSE06": -0.34, "DD-PBE0": -0.32, "HISS": -0.16, "HSE06, relaxed": -0.34}, "barrier_eV": {"r²SCAN": 0.93, "HSE06": 0.96, "DD-PBE0": 0.97, "HISS": 1.12, "HSE06, relaxed": 0.97}, "barrier's_range_across_methods": {"eV": 0.19, "percent_of_their_mean": 19}, "zero-point_change_eV": -0.04, "rates": {"100 °C": {"prefactor_THz": 26.0, "log10_of_the_rate_per_second": {"r²SCAN": 0.8, "HSE06": 0.4, "DD-PBE0": 0.3, "HISS": -1.7, "HSE06, relaxed": 0.3}, "range_in_decades": 2.5, "H's_rate_over_D's": 2.3}, "250 °C": {"prefactor_THz": 15.0, "log10_of_the_rate_per_second": {"r²SCAN": 4.2, "HSE06": 3.9, "DD-PBE0": 3.8, "HISS": 2.4, "HSE06, relaxed": 3.8}, "range_in_decades": 1.8, "H's_rate_over_D's": 1.8}, "400 °C": {"prefactor_THz": 12.0, "log10_of_the_rate_per_second": {"r²SCAN": 6.1, "HSE06": 5.9, "DD-PBE0": 5.8, "HISS": 4.7, "HSE06, relaxed": 5.8}, "range_in_decades": 1.4, "H's_rate_over_D's": 1.6}}}, {"hop": "from H on metal to a hydroxyl", "saddles_on_the_way": 3, "H_moves_Å": [2.47], "film's_change": {"furthest_move": "O by 1.16 Å", "move_over_0.5_Å": "6 O and 5 In", "bonds_broken": "6 In–O and 1 Zn–O", "bonds_made": "6 In–O and 1 Zn–O"}, "saddle": {"its_unstable_mode_moves_most": "H", "hydrogen": [{"nearest_O_Å": 1.48, "its_metals": "In at 2.16 Å (4 O), In at 2.33 Å (5 O), In at 2.36 Å (5 O)", "Bader_charge_e": -0.06}], "atoms_within_3.5_Å_of_the_moving_H_xyz": "H 0.00 0.00 0.00; O 0.30 1.42 -0.27; In -0.10 -1.96 0.88; In -0.85 1.59 1.47; In -0.73 -1.05 -1.98; O 1.13 -0.20 -2.54; O 2.33 -1.36 0.81; In 2.66 -0.19 -1.09; O 0.81 1.01 2.60; O -1.95 0.75 -2.16; O -2.81 1.19 0.68; In -0.72 2.46 -1.83; O 0.01 -3.00 -1.10; O 3.05 1.36 0.28", "imaginary_wavenumber_cm⁻¹": 1333}, "end": {"hydrogen_is": "a hydroxyl", "hydrogen": [{"nearest_O_Å": 1.012, "next_O_Å": 1.58, "between_those_O_Å": 2.57, "nearest_O's_metals": "In at 2.13 Å (5 O), In at 2.14 Å (5 O), In at 2.32 Å (6 O)", "Bader_charge_e": 0.61}], "trapped_electrons": {"of_the_highest_filled_level": "In with 3 O has 26% (and gains 0.81 e), In with 5 O has 7% (and gains 0.17 e)", "closest_of_those_metals": "In–In at 3.29 Å, against 3.49 in the perfect film"}}, "end_over_the_start_eV": {"r²SCAN": -0.49, "HSE06": -0.56, "DD-PBE0": -0.55, "HISS": -0.34, "HSE06, relaxed": -0.55}, "barrier_eV": {"r²SCAN": 1.01, "HSE06": 1.2, "DD-PBE0": 1.2, "HISS": 1.63, "HSE06, relaxed": 1.21}, "barrier's_range_across_methods": {"eV": 0.62, "percent_of_their_mean": 50}, "zero-point_change_eV": -0.15, "rates": {"100 °C": {"prefactor_THz": 28000.0, "log10_of_the_rate_per_second": {"r²SCAN": 2.9, "HSE06": 0.2, "DD-PBE0": 0.2, "HISS": -5.6, "HSE06, relaxed": 0.1}, "range_in_decades": 8.4, "H's_rate_over_D's": 4.4}, "250 °C": {"prefactor_THz": 5800.0, "log10_of_the_rate_per_second": {"r²SCAN": 6.1, "HSE06": 4.2, "DD-PBE0": 4.2, "HISS": 0.1, "HSE06, relaxed": 4.1}, "range_in_decades": 6.0, "H's_rate_over_D's": 2.3}, "400 °C": {"prefactor_THz": 3300.0, "log10_of_the_rate_per_second": {"r²SCAN": 8.0, "HSE06": 6.5, "DD-PBE0": 6.5, "HISS": 3.3, "HSE06, relaxed": 6.5}, "range_in_decades": 4.7, "H's_rate_over_D's": 1.8}}, "notes": ["Its prefactor is unusually large, as the modes are much softer at the saddle. The harmonic rate may be too high, or another of its saddles may limit it."]}, {"hop": "from H on metal to a hydroxyl", "saddles_on_the_way": 1, "H_moves_Å": [2.48], "film's_change": {"furthest_move": "In by 0.83 Å", "move_over_0.5_Å": "1 In", "bonds_broken": "1 In–O and 1 Zn–O", "bonds_made": "1 In–O and 1 Zn–O"}, "saddle": {"its_unstable_mode_moves_most": "H", "hydrogen": [{"nearest_O_Å": 1.557, "its_metals": "In at 1.83 Å (3 O), In at 2.35 Å (5 O)", "Bader_charge_e": -0.09}], "atoms_within_3.5_Å_of_the_moving_H_xyz": "H 0.00 0.00 0.00; O 0.08 -1.00 -1.19; In -0.20 0.08 1.82; In -0.63 0.87 -2.09; O -2.39 -0.32 1.56; In 2.18 1.89 -0.56; O 0.74 -1.74 2.26; O 2.54 0.83 1.26; O -2.61 0.17 -1.71; In 2.04 -1.56 -1.87; Zn 0.91 -3.02 0.84; O 1.21 1.85 -2.44", "imaginary_wavenumber_cm⁻¹": 1020}, "end": {"hydrogen_is": "a hydroxyl", "hydrogen": [{"nearest_O_Å": 0.969, "next_O_Å": 2.59, "between_those_O_Å": 3.45, "nearest_O's_metals": "In at 2.23 Å (5 O), In at 2.30 Å (5 O), In at 2.35 Å (6 O)", "Bader_charge_e": 0.53}], "trapped_electrons": {"of_the_highest_filled_level": "In with 3 O has 22% (and gains 0.78 e), In with 5 O has 5% (and gains 0.18 e)", "closest_of_those_metals": "In–In at 3.19 Å, against 3.49 in the perfect film"}}, "end_over_the_start_eV": {"r²SCAN": -0.22, "HSE06": -0.17, "DD-PBE0": -0.16, "HISS": 0.12, "HSE06, relaxed": -0.16}, "barrier_eV": {"r²SCAN": 1.02, "HSE06": 1.15, "DD-PBE0": 1.15, "HISS": 1.39, "HSE06, relaxed": 1.16}, "barrier's_range_across_methods": {"eV": 0.37, "percent_of_their_mean": 32}, "zero-point_change_eV": -0.09, "rates": {"100 °C": {"prefactor_THz": 660.0, "log10_of_the_rate_per_second": {"r²SCAN": 1.0, "HSE06": -0.7, "DD-PBE0": -0.7, "HISS": -4.0, "HSE06, relaxed": -0.9}, "range_in_decades": 5.0, "H's_rate_over_D's": 2.5}, "250 °C": {"prefactor_THz": 300.0, "log10_of_the_rate_per_second": {"r²SCAN": 4.6, "HSE06": 3.4, "DD-PBE0": 3.4, "HISS": 1.0, "HSE06, relaxed": 3.3}, "range_in_decades": 3.6, "H's_rate_over_D's": 1.9}, "400 °C": {"prefactor_THz": 220.0, "log10_of_the_rate_per_second": {"r²SCAN": 6.7, "HSE06": 5.8, "DD-PBE0": 5.8, "HISS": 3.9, "HSE06, relaxed": 5.6}, "range_in_decades": 2.8, "H's_rate_over_D's": 1.6}}}]}], "note_on_the_runs": "A run of rough relaxations has up to four, with the time of all and the steps of the longest.", "run_times": ["rough r²SCAN relaxations of a search, in our DFT code, 9 runs (174 atoms): 255 to 563 s each on 8 vCPUs (AMD EPYC).", "rough r²SCAN bands, with their saddles and descents, in our DFT code, 29 runs (174 atoms): 229 to 3,169 s each on 8 vCPUs (AMD EPYC).", "r²SCAN saddle search and single point, in our DFT code, 4 runs (174 atoms): 189 to 311 s each on 8 vCPUs (AMD EPYC).", "single points in HSE06, DD-PBE0, HISS, with the search for lower states, in our DFT code, 6 runs (174 atoms): 38 to 46 s each on one H200.", "HSE06 saddle search and single point, in our DFT code, 3 runs (174 atoms): 30 to 37 s each on one H200.", "r²SCAN relaxation and single point, in our DFT code, 3 runs (174 atoms): 200 to 220 s each on 8 vCPUs (AMD EPYC).", "HSE06 relaxation and single point, in our DFT code, 3 runs (174 atoms): 20 to 24 s each on one H200.", "the whole cell's rough r²SCAN force constants, by finite differences, in our DFT code, 4 runs (174 atoms): 188 to 226 s each on one H200."]}